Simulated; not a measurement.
{"material": "P6₃22 CaTa₄O₁₁(11-20) on P-4m2 Ga₂AsP(100) [zincblende (110)]", "family": "junctions of semiconductors and insulators", "design": {"substrate": "Ga2AsP", "film": "CaTa4O11", "fit": 1}, "method": "One abrupt interface between two stoichiometric slabs in vacuum, at 0 K, with the film strained to the substrate. Indices are on the axes of each space group's standard setting. Each crystal was relaxed beforehand in r²SCAN+rVV10 in VASP. The learned potential PET-MAD ranked its faces and endings, and with D3 chose the arrangement, and but for magnetic metals and some other magnets set the film's thinning and inner displacements and each slab's far face, which DFT holds as they are. r²SCAN+rVV10 in our DFT code (PAW, 480 eV, dipole correction) relaxed up to 6 Å on each side of the interface, and the same atoms of each slab alone, for up to three pairs of endings. The values are those of the pair with the highest work of separation less the cost of its two cuts, which is the potential's less what the bare slabs gain in DFT. Band edges are those of the unstrained bulk crystals in HSE06, plus any spin–orbit shift from r²SCAN in VASP, lined up by the atoms' potentials in each slab's middle, and followed to the interface along any field there.", "check_against_measurements": {"summary": "The valence offsets were compared with published measurements on 103 pairs, whatever face was measured, and the conduction offsets on 40, many of them derived from measured gaps. They were 0.91 and 0.93 eV off (root mean square). Half of the valence offsets were within 0.38 eV, but 19 missed by over 1 eV, and the worst by 3.9 eV. Sorted afterwards, those with a face that is said to be made neutral by a partly filled plane, or with a warning of a field, did no better than predicting no change, and those with a gap of over 6 eV were about 1.2 eV off. The work and the dipole are unchecked. About a fifth of the library was added after this comparison: most of its magnets, ordered alloys and semimetals, every crystal of over 24 atoms, and those with Pr, Nd or a noble gas.", "properties": {"valence offset": {"bar": "missed, with a mean error in a change of 0.92 eV, against a bar of 0.35 and 1.76 for predicting no change", "least_change_taken_as_resolved": "0.95 eV"}, "conduction offset": {"bar": "missed, with a mean error in a change of 0.70 eV, against a bar of 0.35 and 1.42 for predicting no change", "least_change_taken_as_resolved": "0.95 eV"}}}, "warnings": ["Under this face, Ga₂AsP's ordered cell has planes with unlike shares of As and P, where a random alloy's are alike. So its bare levels and the values belong to this ordering and ending, and needn't be the alloy's.", "Ga₂AsP is a small ordered cell, which stands for a crystal whose mixed atoms are usually disordered. Its gap and band edges may differ from a random one's by a few tenths of an eV.", "Only those faces of CaTa₄O₁₁ that have small cells were tried, so it may have one of lower energy.", "Nothing tests how far the two crystals would react in time, or whether this interface could be grown. Other faces, endings or oxygen contents can give very different values."], "caution": "Some of these results are doubtful; see the notes after them.", "substrate": {"formula": "Ga2AsP", "space_group": "P-4m2", "lattice_lengths_A": [3.912, 3.912, 5.561], "face": "(100)", "cells_in_the_ending": 1, "outer_planes_before_relaxing": "GaP, GaAs at 2.0 Å", "on_the_relaxed_bare_face": "each element's outermost atom lies at a depth of 0.0 Å for P, 0.5 Å for Ga and 2.1 Å for As", "hse06_gap_eV": 1.76, "r2scan_rvv10_gap_without_spin_orbit_coupling_eV": 1.45, "spin_orbit_coupling_included": true, "bare_ionisation_energy_eV": 5.4, "bare_electron_affinity_eV": 3.64}, "film": {"formula": "CaTa4O11", "space_group": "P6_322", "lattice_lengths_A": [6.202, 6.202, 12.276], "face": "(11-20)", "cells_in_the_ending": 1, "outer_planes_before_relaxing": "O₃, Ta₃O₂ at 0.5 Å, O₄ at 0.9 Å, Ca₂Ta₂O₄ at 1.5 Å (the cut goes through a plane of O₆, and leaves it partly filled, with O₃)", "on_the_relaxed_bare_face": "each element's outermost atom lies at a depth of 0.0 Å for O, 0.7 Å for Ta and 1.5 Å for Ca", "note": "The lattice lengths are the unstrained crystal's, and the bare levels the strained film's.", "hse06_gap_eV": 4.95, "r2scan_rvv10_gap_without_spin_orbit_coupling_eV": 4.12, "spin_orbit_coupling_included": true, "bare_ionisation_energy_eV": 8.26, "bare_electron_affinity_eV": 3.3}, "fit": "1 cell of CaTa₄O₁₁(11-20) on 6 of Ga₂AsP(100), with [1-100] along [001], in 130.5 Å² and 336 atoms; the film is strained by +3.5% and −4.4% in the plane and +0.0% along its normal", "values": {"valence_offset_eV": -3.49, "conduction_offset_eV": -0.3, "work_of_separation_J_per_m2": 0.82, "shortest_distance_across_A": 1.93, "interface_dipole_eV": -0.64, "alignment": "staggered (type II), with the lower conduction edge in CaTa₄O₁₁ and the higher valence edge in Ga₂AsP"}, "standard_errors": {}, "definitions": {"valence_offset_eV": "The film's valence edge less the substrate's.", "conduction_offset_eV": "The film's conduction edge less the substrate's.", "work_of_separation_J_per_m2": "The energy to part the interface into two relaxed slabs, with the film still strained.", "shortest_distance_across_A": "The shortest distance between an atom of the substrate and one of the film.", "interface_dipole_eV": "How far joining raises the film's levels against the substrate's, from where a common vacuum level puts them."}, "search": ["the learned potential PET-MAD, with D3's dispersion, relaxed 48 placings of 6 pairs of endings, and has a work of separation of 0.82 J/m² for this one", "Ga₂AsP ends, before relaxing and in one cell of its face, in GaP, GaAs at 2.0 Å", "CaTa₄O₁₁ ends, before relaxing and in one cell of its face, in O₃, Ta₃O₂ at 0.5 Å, O₄ at 0.9 Å, Ca₂Ta₂O₄ at 1.5 Å (the cut goes through a plane of O₆, and leaves it partly filled, with O₃)", "Ga₂AsP's indices are on its ordered cell's axes, and its (100) is the (110) face of its parent zincblende", "CaTa₄O₁₁ is chiral, and the search may have laid it in either hand"], "other_endings": ["in the same DFT with Ga₂AsP ending in GaAs, GaP at 2.0 Å, which ranks 0.15 J/m² behind: valence offset −3.43 eV, conduction offset −0.24 eV, dipole −0.56 eV and work of separation 0.66 J/m², with a bare ionisation energy of 5.39 eV for Ga₂AsP and O–Ga nearest across (its joined cell's furthest atom, of O, moved 0.97 Å)", "in the same DFT with CaTa₄O₁₁ ending in TaO₄, Ca₂Ta₂O₄ at 0.9 Å, TaO₄ at 1.6 Å, Ta₂O₂ at 1.9 Å (the cut goes through a plane of Ta₃O₆, and leaves it partly filled, with TaO₄), which ranks 0.21 J/m² behind: valence offset −2.73 eV, conduction offset +0.47 eV, dipole −0.36 eV and work of separation 0.75 J/m², with a bare ionisation energy of 7.77 eV for CaTa₄O₁₁ and O–Ga nearest across (its joined cell's furthest atom, of Ga, moved 0.90 Å; less sure, for a rearranged bare slab and the start of a reaction or of mixing)"], "bonding": "shortest distance across 1.93 Å (O–Ga, the film's atom first); contacts within 1.17 times their covalent radii and 0.7 Å of both atoms' shortest: O–Ga 4.6 per nm² at 1.93–2.04 Å, Ta–P 2.3 per nm² at 2.50–2.82 Å, Ca–P 0.8 per nm² at 2.99 Å", "structure": {"cell_A": [[0.0, 11.122, 0.0], [-11.737, 0.0, 0.0], [0.0, 0.0, 56.0]], "symbols": "Ga As Ga P Ga As Ga P Ga As Ga P Ga As Ga P Ga As Ga P Ga As Ga P Ga As Ga P Ga As Ga P Ga As Ga P Ga As Ga P Ga As Ga P Ga As Ga P Ga As Ga P Ga As Ga P Ga As Ga P Ga As Ga P Ga As Ga P Ga As Ga P Ga As Ga P Ga As Ga P Ga As Ga P Ga As Ga P Ga As Ga P Ga As Ga P Ga As Ga P Ga As Ga P Ga As Ga P Ga As Ga P Ga As Ga P Ga As Ga P Ga As Ga P Ga As Ga P Ga As Ga P Ga As Ga P Ga As Ga P Ga As Ga P O O O Ta Ta O O Ta O O O O Ca Ca Ta Ta O O O O O O O O Ta O O Ta Ta O O O O O O Ta Ta O O Ta O O O O Ca Ca Ta Ta O O O O O O O O Ta O O Ta Ta O O O O O O Ta Ta O O Ta O O O O Ca Ca Ta Ta O O O O O O O O Ta O O Ta Ta O O O O O O Ta Ta O O Ta O O O O Ca Ca Ta Ta O O O O O O O O Ta O O Ta Ta O O O O O O Ta Ta O O Ta O O O O Ca Ca Ta Ta O O O O O O O O Ta O O Ta Ta O O O O O O Ta Ta O O Ta O O O O Ca Ca Ta Ta O O O O O O O O Ta O O Ta Ta O O O", "substrate_atoms": 144, "positions_from_the_learned_potential_A": [[-5.87, 4.55, 7.74], [-7.82, 0.17, 7.01], [-7.82, 1.43, 9.13], [-5.86, 2.78, 9.28], [-5.86, 4.15, 11.23], [-7.82, 0.04, 11.17], [-7.82, 1.44, 13.15], [-5.87, 2.78, 13.15], [-5.87, 4.12, 15.11], [-7.82, 0.0, 15.11], [-7.82, 1.44, 17.07], [-5.87, 2.78, 17.07], [-5.87, 4.12, 19.02], [-7.82, 0.0, 19.02], [-7.82, 1.44, 20.98], [-5.87, 2.78, 20.98], [-5.87, 4.12, 22.94], [-7.82, 0.0, 22.94], [-7.83, 1.5, 24.88], [-5.86, 2.83, 24.88], [-5.87, 4.21, 26.83], [-7.82, 0.02, 26.78], [-7.97, 1.62, 28.59], [-5.93, 2.85, 28.74], [-5.87, 10.11, 7.74], [-7.82, 5.73, 7.01], [-7.82, 7.0, 9.13], [-5.86, 8.34, 9.28], [-5.86, 9.71, 11.23], [-7.82, 5.6, 11.17], [-7.82, 7.0, 13.15], [-5.87, 8.34, 13.15], [-5.87, 9.68, 15.11], [-7.82, 5.56, 15.11], [-7.82, 7.0, 17.07], [-5.87, 8.34, 17.07], [-5.87, 9.68, 19.02], [-7.82, 5.56, 19.02], [-7.82, 7.0, 20.98], [-5.87, 8.34, 20.98], [-5.87, 9.68, 22.94], [-7.82, 5.56, 22.94], [-7.87, 6.95, 24.92], [-5.89, 8.29, 24.83], [-5.86, 9.76, 26.69], [-7.94, 5.46, 26.89], [-7.98, 7.24, 28.49], [-5.75, 8.06, 28.25], [-1.96, 4.55, 7.74], [-3.91, 0.17, 7.01], [-3.91, 1.43, 9.13], [-1.95, 2.78, 9.28], [-1.95, 4.15, 11.23], [-3.91, 0.04, 11.17], [-3.91, 1.44, 13.15], [-1.96, 2.78, 13.15], [-1.96, 4.12, 15.11], [-3.91, 0.0, 15.11], [-3.91, 1.44, 17.07], [-1.96, 2.78, 17.07], [-1.96, 4.12, 19.02], [-3.91, 0.0, 19.02], [-3.91, 1.44, 20.98], [-1.96, 2.78, 20.98], [-1.96, 4.12, 22.94], [-3.91, 0.0, 22.94], [-3.9, 1.5, 24.85], [-1.92, 2.81, 24.89], [-1.86, 4.01, 26.96], [-3.9, 11.12, 26.7], [-3.94, 1.47, 28.56], [-1.99, 2.68, 28.9], [-1.96, 10.11, 7.74], [-3.91, 5.73, 7.01], [-3.91, 7.0, 9.13], [-1.95, 8.34, 9.28], [-1.95, 9.71, 11.23], [-3.91, 5.6, 11.17], [-3.91, 7.0, 13.15], [-1.96, 8.34, 13.15], [-1.96, 9.68, 15.11], [-3.91, 5.56, 15.11], [-3.91, 7.0, 17.07], [-1.96, 8.34, 17.07], [-1.96, 9.68, 19.02], [-3.91, 5.56, 19.02], [-3.91, 7.0, 20.98], [-1.96, 8.34, 20.98], [-1.96, 9.68, 22.94], [-3.91, 5.56, 22.94], [-3.9, 6.96, 24.93], [-1.95, 8.29, 24.83], [-1.94, 9.67, 26.73], [-3.8, 5.47, 26.88], [-3.59, 7.19, 28.55], [-1.98, 8.76, 28.82], [-9.78, 4.55, 7.74], [-11.74, 0.17, 7.01], [-11.73, 1.43, 9.13], [-9.78, 2.78, 9.28], [-9.78, 4.15, 11.23], [-11.73, 0.04, 11.17], [0.0, 1.44, 13.15], [-9.78, 2.78, 13.15], [-9.78, 4.12, 15.11], [0.0, 0.0, 15.11], [0.0, 1.44, 17.07], [-9.78, 2.78, 17.07], [-9.78, 4.12, 19.02], [0.0, 0.0, 19.02], [0.0, 1.44, 20.98], [-9.78, 2.78, 20.98], [-9.78, 4.12, 22.94], [0.0, 0.0, 22.94], [-11.73, 1.44, 24.9], [-9.8, 2.82, 24.95], [-9.94, 4.06, 27.07], [-0.0, 11.1, 26.8], [-0.18, 1.2, 28.9], [-9.97, 2.63, 29.09], [-9.78, 10.11, 7.74], [-11.74, 5.73, 7.01], [-11.73, 7.0, 9.13], [-9.78, 8.34, 9.28], [-9.78, 9.71, 11.23], [-11.73, 5.6, 11.17], [0.0, 7.0, 13.15], [-9.78, 8.34, 13.15], [-9.78, 9.68, 15.11], [0.0, 5.56, 15.11], [0.0, 7.0, 17.07], [-9.78, 8.34, 17.07], [-9.78, 9.68, 19.02], [0.0, 5.56, 19.02], [0.0, 7.0, 20.98], [-9.78, 8.34, 20.98], [-9.78, 9.68, 22.94], [0.0, 5.56, 22.94], [-0.0, 6.9, 25.01], [-9.8, 8.3, 24.83], [-9.77, 9.71, 26.7], [-0.03, 5.64, 27.15], [-11.66, 7.71, 28.86], [-9.62, 8.79, 28.76], [-0.12, 3.9, 48.96], [-10.34, 1.44, 48.99], [-1.63, 6.36, 48.99], [-0.11, 5.7, 48.31], [-0.12, 2.1, 48.31], [-10.14, 6.51, 48.63], [-1.83, 1.29, 48.64], [-0.11, 9.46, 47.63], [-4.76, 5.61, 48.4], [-7.22, 2.2, 48.4], [-10.12, 9.17, 48.28], [-1.85, 9.76, 48.29], [-8.79, 0.3, 47.67], [-3.18, 7.5, 47.67], [-2.96, 0.26, 47.36], [-9.01, 7.54, 47.37], [-11.59, 0.19, 47.19], [-5.45, 7.82, 47.25], [-6.52, 11.11, 47.24], [-0.37, 7.61, 47.19], [-4.1, 9.91, 47.01], [-7.87, 9.01, 47.01], [-0.1, 2.59, 46.47], [-0.13, 5.22, 46.47], [-5.98, 9.46, 46.4], [-4.3, 1.53, 47.26], [-7.67, 6.27, 47.25], [-6.27, 2.03, 46.94], [-5.71, 5.77, 46.94], [-4.14, 5.99, 45.8], [-7.83, 1.82, 45.79], [-5.99, 3.9, 46.51], [-0.12, 9.46, 45.66], [-9.84, 7.26, 45.72], [-2.13, 0.54, 45.72], [-0.11, 0.39, 45.16], [-0.12, 7.41, 45.16], [-10.04, 0.75, 45.17], [-1.93, 7.05, 45.18], [-0.12, 3.9, 44.97], [-5.75, 10.67, 44.83], [-6.22, 8.25, 44.83], [-9.97, 3.6, 44.81], [-2.0, 4.22, 44.82], [-8.79, 5.68, 44.06], [-3.19, 2.12, 44.07], [-3.13, 5.73, 44.2], [-8.85, 2.07, 44.2], [-11.4, 5.76, 44.16], [-5.56, 2.16, 44.23], [-6.41, 5.65, 44.22], [-0.58, 2.05, 44.16], [-4.07, 4.22, 43.47], [-7.9, 3.59, 43.47], [-0.08, 8.17, 43.44], [-0.15, 10.76, 43.44], [-5.99, 3.9, 43.34], [-4.13, 7.04, 43.17], [-7.84, 0.76, 43.18], [-5.99, 7.55, 43.13], [-5.99, 0.25, 43.13], [-4.13, 0.43, 42.69], [-7.84, 7.38, 42.69], [-5.99, 9.46, 42.57], [-0.12, 3.9, 42.68], [-9.99, 1.81, 42.55], [-1.98, 6.0, 42.54], [-0.11, 5.82, 42.12], [-0.13, 1.98, 42.12], [-10.0, 6.33, 42.08], [-1.97, 1.48, 42.08], [-0.12, 9.46, 41.91], [-5.98, 5.18, 41.81], [-5.99, 2.63, 41.81], [-9.97, 9.16, 41.72], [-2.0, 9.77, 41.73], [-8.92, 0.2, 41.07], [-3.06, 7.61, 41.07], [-3.05, 0.17, 41.07], [-8.92, 7.64, 41.07], [-11.47, 0.21, 41.07], [-5.6, 7.6, 41.07], [-6.38, 0.21, 41.07], [-0.51, 7.59, 41.07], [-4.09, 9.75, 40.43], [-7.88, 9.18, 40.43], [-0.16, 2.63, 40.34], [-0.07, 5.17, 40.34], [-5.99, 9.46, 40.24], [-4.13, 1.48, 40.07], [-7.84, 6.32, 40.08], [-5.99, 1.99, 40.03], [-5.99, 5.81, 40.03], [-4.13, 5.99, 39.59], [-7.84, 1.82, 39.59], [-5.99, 3.9, 39.47], [-0.12, 9.46, 39.58], [-9.99, 7.37, 39.45], [-1.98, 0.43, 39.44], [-0.11, 0.26, 39.02], [-0.13, 7.55, 39.02], [-10.0, 0.77, 38.98], [-1.97, 7.04, 38.98], [-0.12, 3.9, 38.81], [-5.98, 10.74, 38.71], [-5.99, 8.19, 38.71], [-9.97, 3.6, 38.62], [-2.0, 4.21, 38.63], [-8.92, 5.76, 37.97], [-3.06, 2.05, 37.97], [-3.05, 5.73, 37.97], [-8.92, 2.08, 37.97], [-11.47, 5.77, 37.97], [-5.6, 2.04, 37.97], [-6.38, 5.77, 37.97], [-0.51, 2.03, 37.97], [-4.09, 4.19, 37.33], [-7.88, 3.62, 37.33], [-0.16, 8.19, 37.24], [-0.07, 10.73, 37.24], [-5.99, 3.9, 37.14], [-4.13, 7.04, 36.97], [-7.84, 0.76, 36.98], [-5.99, 7.55, 36.93], [-5.99, 0.25, 36.93], [-4.13, 0.43, 36.48], [-7.84, 7.38, 36.49], [-5.99, 9.46, 36.36], [-0.12, 3.9, 36.48], [-9.99, 1.81, 36.35], [-1.98, 6.0, 36.34], [-0.11, 5.82, 35.92], [-0.13, 1.98, 35.92], [-9.97, 6.27, 35.79], [-2.0, 1.53, 35.83], [-0.1, 9.48, 35.73], [-6.06, 5.15, 35.61], [-6.01, 2.6, 35.58], [-9.93, 9.14, 35.46], [-1.98, 9.81, 35.5], [-9.03, 0.18, 34.88], [-2.93, 7.68, 34.97], [-2.98, 0.21, 34.82], [-8.95, 7.61, 34.81], [-11.46, 0.13, 34.78], [-5.62, 7.58, 34.88], [-6.46, 0.2, 34.9], [-0.52, 7.71, 34.77], [-4.1, 9.8, 34.29], [-7.86, 9.12, 34.11], [-0.01, 2.72, 34.24], [-0.34, 5.19, 34.19], [-5.96, 9.43, 34.11], [-4.09, 1.57, 33.86], [-7.79, 6.32, 33.69], [-5.96, 1.88, 33.87], [-5.99, 5.81, 33.9], [-4.0, 5.94, 33.71], [-7.86, 1.81, 33.22], [-5.98, 3.87, 33.3], [-0.15, 9.44, 32.72], [-10.04, 7.33, 33.22], [-2.0, 0.36, 33.11], [-0.23, 0.19, 32.27], [-0.11, 7.48, 32.49], [-10.09, 0.75, 32.29], [-2.03, 7.04, 32.37], [-0.24, 3.91, 32.7], [-5.9, 10.94, 32.68], [-5.69, 8.27, 32.52], [-9.99, 3.54, 32.45], [-2.15, 4.32, 32.38], [-9.15, 5.68, 31.75], [-2.95, 2.13, 31.69], [-3.36, 5.74, 31.96], [-8.96, 2.18, 31.72], [-11.45, 5.5, 31.78], [-5.54, 2.08, 31.76], [-5.76, 5.76, 31.81], [-0.64, 2.22, 31.85], [-4.04, 4.21, 30.85], [-7.81, 3.8, 31.13], [-11.51, 7.73, 30.74], [-0.38, 0.06, 30.45], [-5.9, 3.84, 31.16], [-4.05, 6.92, 30.47], [-7.73, 0.98, 30.49], [-5.95, 7.65, 30.72], [-6.01, 0.16, 30.87], [-4.3, 0.42, 30.15], [-7.6, 6.82, 30.39], [-6.49, 9.55, 30.51]], "relaxed_positions_A": [[-5.87, 4.55, 7.74], [-7.82, 0.17, 7.01], [-7.82, 1.43, 9.13], [-5.86, 2.78, 9.28], [-5.86, 4.15, 11.23], [-7.82, 0.04, 11.17], [-7.82, 1.44, 13.15], [-5.87, 2.78, 13.15], [-5.87, 4.12, 15.11], [-7.82, 0.0, 15.11], [-7.82, 1.44, 17.07], [-5.87, 2.78, 17.07], [-5.87, 4.12, 19.02], [-7.82, 0.0, 19.02], [-7.82, 1.44, 20.98], [-5.87, 2.78, 20.98], [-5.87, 4.12, 22.94], [-7.82, 0.0, 22.94], [-7.82, 1.5, 24.87], [-5.86, 2.82, 24.89], [-5.86, 4.22, 26.81], [-7.82, 0.03, 26.79], [-7.97, 1.61, 28.59], [-5.94, 2.86, 28.75], [-5.87, 10.11, 7.74], [-7.82, 5.73, 7.01], [-7.82, 7.0, 9.13], [-5.86, 8.34, 9.28], [-5.86, 9.71, 11.23], [-7.82, 5.6, 11.17], [-7.82, 7.0, 13.15], [-5.87, 8.34, 13.15], [-5.87, 9.68, 15.11], [-7.82, 5.56, 15.11], [-7.82, 7.0, 17.07], [-5.87, 8.34, 17.07], [-5.87, 9.68, 19.02], [-7.82, 5.56, 19.02], [-7.82, 7.0, 20.98], [-5.87, 8.34, 20.98], [-5.87, 9.68, 22.94], [-7.82, 5.56, 22.94], [-7.87, 6.96, 24.91], [-5.88, 8.29, 24.84], [-5.85, 9.77, 26.68], [-7.92, 5.47, 26.89], [-7.97, 7.25, 28.49], [-5.74, 8.08, 28.26], [-1.96, 4.55, 7.74], [-3.91, 0.17, 7.01], [-3.91, 1.43, 9.13], [-1.95, 2.78, 9.28], [-1.95, 4.15, 11.23], [-3.91, 0.04, 11.17], [-3.91, 1.44, 13.15], [-1.96, 2.78, 13.15], [-1.96, 4.12, 15.11], [-3.91, 0.0, 15.11], [-3.91, 1.44, 17.07], [-1.96, 2.78, 17.07], [-1.96, 4.12, 19.02], [-3.91, 0.0, 19.02], [-3.91, 1.44, 20.98], [-1.96, 2.78, 20.98], [-1.96, 4.12, 22.94], [-3.91, 0.0, 22.94], [-3.89, 1.5, 24.84], [-1.91, 2.8, 24.89], [-1.85, 4.0, 26.95], [-3.89, 11.13, 26.72], [-3.91, 1.49, 28.59], [-1.97, 2.74, 28.94], [-1.96, 10.11, 7.74], [-3.91, 5.73, 7.01], [-3.91, 7.0, 9.13], [-1.95, 8.34, 9.28], [-1.95, 9.71, 11.23], [-3.91, 5.6, 11.17], [-3.91, 7.0, 13.15], [-1.96, 8.34, 13.15], [-1.96, 9.68, 15.11], [-3.91, 5.56, 15.11], [-3.91, 7.0, 17.07], [-1.96, 8.34, 17.07], [-1.96, 9.68, 19.02], [-3.91, 5.56, 19.02], [-3.91, 7.0, 20.98], [-1.96, 8.34, 20.98], [-1.96, 9.68, 22.94], [-3.91, 5.56, 22.94], [-3.89, 6.97, 24.91], [-1.94, 8.3, 24.85], [-1.94, 9.67, 26.76], [-3.78, 5.45, 26.87], [-3.58, 7.18, 28.52], [-1.98, 8.75, 28.87], [-9.78, 4.55, 7.74], [-11.74, 0.17, 7.01], [-11.73, 1.43, 9.13], [-9.78, 2.78, 9.28], [-9.78, 4.15, 11.23], [-11.73, 0.04, 11.17], [0.0, 1.44, 13.15], [-9.78, 2.78, 13.15], [-9.78, 4.12, 15.11], [0.0, 0.0, 15.11], [0.0, 1.44, 17.07], [-9.78, 2.78, 17.07], [-9.78, 4.12, 19.02], [0.0, 0.0, 19.02], [0.0, 1.44, 20.98], [-9.78, 2.78, 20.98], [-9.78, 4.12, 22.94], [0.0, 0.0, 22.94], [-11.72, 1.44, 24.89], [-9.8, 2.81, 24.96], [-9.92, 4.07, 27.04], [0.0, 11.11, 26.81], [-0.18, 1.21, 28.89], [-9.98, 2.65, 29.11], [-9.78, 10.11, 7.74], [-11.74, 5.73, 7.01], [-11.73, 7.0, 9.13], [-9.78, 8.34, 9.28], [-9.78, 9.71, 11.23], [-11.73, 5.6, 11.17], [0.0, 7.0, 13.15], [-9.78, 8.34, 13.15], [-9.78, 9.68, 15.11], [0.0, 5.56, 15.11], [0.0, 7.0, 17.07], [-9.78, 8.34, 17.07], [-9.78, 9.68, 19.02], [0.0, 5.56, 19.02], [0.0, 7.0, 20.98], [-9.78, 8.34, 20.98], [-9.78, 9.68, 22.94], [0.0, 5.56, 22.94], [-0.0, 6.92, 24.99], [-9.8, 8.31, 24.85], [-9.77, 9.7, 26.73], [-0.02, 5.65, 27.14], [-11.65, 7.68, 28.81], [-9.61, 8.8, 28.82], [-0.13, 3.89, 48.97], [-10.35, 1.43, 49.0], [-1.64, 6.35, 48.99], [-0.12, 5.69, 48.31], [-0.13, 2.09, 48.31], [-10.15, 6.5, 48.64], [-1.84, 1.28, 48.64], [-0.12, 9.45, 47.63], [-4.76, 5.6, 48.41], [-7.22, 2.19, 48.4], [-10.12, 9.16, 48.29], [-1.86, 9.75, 48.3], [-8.8, 0.29, 47.68], [-3.19, 7.48, 47.67], [-2.96, 0.25, 47.37], [-9.02, 7.52, 47.37], [-11.6, 0.18, 47.19], [-5.46, 7.8, 47.25], [-6.52, 11.1, 47.25], [-0.38, 7.6, 47.19], [-4.1, 9.89, 47.01], [-7.88, 9.0, 47.02], [-0.11, 2.57, 46.48], [-0.14, 5.21, 46.48], [-5.99, 9.45, 46.4], [-4.31, 1.52, 47.26], [-7.68, 6.26, 47.26], [-6.28, 2.02, 46.94], [-5.71, 5.76, 46.94], [-4.15, 5.97, 45.8], [-7.84, 1.81, 45.79], [-6.0, 3.89, 46.51], [-0.13, 9.45, 45.66], [-9.84, 7.25, 45.72], [-2.14, 0.53, 45.72], [-0.12, 0.38, 45.16], [-0.13, 7.4, 45.16], [-10.05, 0.74, 45.18], [-1.94, 7.04, 45.18], [-0.13, 3.89, 44.97], [-5.76, 10.66, 44.84], [-6.23, 8.24, 44.84], [-9.98, 3.59, 44.81], [-2.01, 4.2, 44.82], [-8.8, 5.66, 44.06], [-3.19, 2.11, 44.07], [-3.14, 5.72, 44.21], [-8.85, 2.06, 44.21], [-11.4, 5.74, 44.16], [-5.57, 2.15, 44.23], [-6.42, 5.63, 44.23], [-0.58, 2.04, 44.16], [-4.07, 4.21, 43.48], [-7.91, 3.57, 43.47], [-0.09, 8.16, 43.44], [-0.16, 10.75, 43.44], [-5.99, 3.89, 43.34], [-4.14, 7.03, 43.18], [-7.85, 0.75, 43.18], [-5.99, 7.54, 43.13], [-6.0, 0.24, 43.14], [-4.14, 0.42, 42.69], [-7.85, 7.36, 42.69], [-5.99, 9.45, 42.57], [-0.13, 3.89, 42.69], [-10.0, 1.8, 42.55], [-1.99, 5.98, 42.55], [-0.12, 5.8, 42.12], [-0.13, 1.97, 42.12], [-10.01, 6.32, 42.08], [-1.98, 1.46, 42.08], [-0.13, 9.45, 41.91], [-5.98, 5.17, 41.82], [-6.0, 2.62, 41.81], [-9.98, 9.15, 41.73], [-2.01, 9.76, 41.73], [-8.93, 0.18, 41.08], [-3.06, 7.6, 41.08], [-3.06, 0.16, 41.07], [-8.93, 7.62, 41.07], [-11.47, 0.2, 41.07], [-5.61, 7.59, 41.07], [-6.39, 0.19, 41.07], [-0.52, 7.58, 41.07], [-4.1, 9.74, 40.43], [-7.89, 9.17, 40.43], [-0.17, 2.62, 40.34], [-0.08, 5.16, 40.34], [-5.99, 9.45, 40.24], [-4.14, 1.47, 40.08], [-7.85, 6.31, 40.08], [-5.99, 1.98, 40.03], [-6.0, 5.8, 40.03], [-4.14, 5.98, 39.59], [-7.85, 1.8, 39.59], [-5.99, 3.89, 39.47], [-0.13, 9.45, 39.59], [-10.0, 7.36, 39.45], [-1.99, 0.42, 39.45], [-0.12, 0.24, 39.02], [-0.13, 7.53, 39.02], [-10.01, 0.76, 38.98], [-1.98, 7.03, 38.98], [-0.13, 3.89, 38.81], [-5.98, 10.73, 38.72], [-6.0, 8.18, 38.71], [-9.98, 3.59, 38.63], [-2.01, 4.2, 38.63], [-8.93, 5.75, 37.98], [-3.06, 2.04, 37.98], [-3.06, 5.72, 37.97], [-8.93, 2.06, 37.97], [-11.47, 5.76, 37.97], [-5.61, 2.03, 37.97], [-6.39, 5.75, 37.97], [-0.52, 2.02, 37.97], [-4.1, 4.17, 37.33], [-7.89, 3.61, 37.33], [-0.17, 8.18, 37.24], [-0.08, 10.72, 37.24], [-5.99, 3.89, 37.14], [-4.14, 7.03, 36.98], [-7.85, 0.75, 36.98], [-5.99, 7.54, 36.93], [-6.0, 0.24, 36.93], [-4.14, 0.42, 36.49], [-7.85, 7.36, 36.49], [-5.99, 9.45, 36.37], [-0.13, 3.89, 36.49], [-10.0, 1.8, 36.35], [-1.99, 5.98, 36.35], [-0.12, 5.8, 35.92], [-0.13, 1.97, 35.92], [-9.98, 6.25, 35.8], [-2.0, 1.52, 35.85], [-0.11, 9.48, 35.7], [-6.07, 5.15, 35.64], [-6.02, 2.59, 35.61], [-9.95, 9.12, 35.47], [-1.99, 9.8, 35.52], [-9.03, 0.17, 34.83], [-2.94, 7.67, 34.95], [-2.99, 0.2, 34.81], [-8.96, 7.6, 34.81], [-11.46, 0.13, 34.81], [-5.62, 7.57, 34.88], [-6.47, 0.19, 34.91], [-0.53, 7.68, 34.81], [-4.1, 9.8, 34.3], [-7.86, 9.11, 34.13], [-0.03, 2.7, 34.24], [-0.33, 5.17, 34.21], [-5.97, 9.44, 34.11], [-4.11, 1.56, 33.88], [-7.8, 6.31, 33.71], [-5.98, 1.88, 33.87], [-5.99, 5.8, 33.91], [-4.0, 5.92, 33.72], [-7.88, 1.81, 33.24], [-5.99, 3.87, 33.33], [-0.16, 9.44, 32.79], [-10.05, 7.34, 33.23], [-2.0, 0.32, 33.13], [-0.23, 0.19, 32.25], [-0.13, 7.5, 32.48], [-10.09, 0.74, 32.31], [-2.04, 7.05, 32.41], [-0.26, 3.9, 32.7], [-5.94, 10.95, 32.7], [-5.71, 8.28, 32.53], [-10.02, 3.54, 32.44], [-2.15, 4.31, 32.38], [-9.16, 5.68, 31.75], [-2.98, 2.11, 31.69], [-3.37, 5.74, 31.96], [-8.97, 2.18, 31.7], [-11.47, 5.51, 31.81], [-5.55, 2.09, 31.79], [-5.75, 5.75, 31.83], [-0.66, 2.19, 31.87], [-4.04, 4.19, 30.87], [-7.81, 3.79, 31.17], [-11.53, 7.74, 30.74], [-0.39, 0.03, 30.45], [-5.9, 3.85, 31.16], [-4.06, 6.91, 30.49], [-7.74, 0.98, 30.52], [-5.95, 7.66, 30.72], [-6.01, 0.18, 30.87], [-4.28, 0.44, 30.19], [-7.6, 6.82, 30.42], [-6.45, 9.56, 30.49]], "largest_force_eV_per_A": 0.023}, "notes_on_the_results": {"warnings": ["CaTa₄O₁₁'s bare levels, and so the dipole, are those of its partly filled plane, and may be far from a real surface's. So may the line-up, where the crystals hardly bond."]}, "run_times": ["structure search with the learned potential PET-MAD and D3 (336 atoms): 2,326 s on 16 vCPUs (AMD EPYC).", "r²SCAN+rVV10 potentials and edges of a bulk crystal in our DFT code, 2 runs (4 to 32 atoms): 7 to 14 s each on 16 vCPUs (AMD EPYC, Intel Xeon).", "HSE06 band edges of a bulk crystal in our DFT code (4 atoms): 6 s on 16 vCPUs (AMD EPYC).", "HSE06 band edges of a bulk crystal in our DFT code (32 atoms): 20 s on 60 vCPUs (AMD EPYC).", "r²SCAN+rVV10 relaxation of a slab in our DFT code, 8 runs (144 to 336 atoms): 86 to 3,903 s each on 16 vCPUs (AMD EPYC, Intel Xeon).", "r²SCAN+rVV10 single point of a slab in our DFT code, 7 runs (144 to 336 atoms): 96 to 986 s each on 16 vCPUs (AMD EPYC, Intel Xeon)."]}